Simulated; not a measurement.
{"formula": "BaGa4Sb2O12", "space_group": "I4/m", "property": "lattice thermal conductivity", "of": {"temperature_K": 300}, "method": {"name": "the phonons' Boltzmann equation with three-phonon, four-phonon and isotope scattering, and wave-like tunnelling between branches, on forces from r²SCAN", "program": "The DFT code, phono3py 4.13 and FourPhonon 1.3, with our own scripts for the force constants", "known_error": "In our test of r²SCAN near 300 K on 44 crystals that are bonded in three dimensions, it lay typically 13% above single crystals' measured values and 50% above polycrystals', and one in ten was off by a factor of 2."}, "notes": ["The crystal is taken as perfectly ordered, and any mixing of its elements on one kind of site, as in a solid solution, would usually lower the conductivity, and greatly if their masses differ widely.", "The conductivity is a mean over directions, for the perfect lattice as it is at 0 K, whether or not that survives to this temperature.", "The force constants were fitted to the forces in 38 randomly displaced supercells, with Born charges found by perturbation theory with r²SCAN.", "The strongest bonds set the cubic forces' share, which says little of a loosely held atom.", "The carriers' medians are weighted by the heat that each mode carries, and that of the free path needn't be the product of the other two. These medians follow whichever modes still carry the heat, so more scattering can raise them.", "Branches are counted from the lowest at each wavevector.", "The phonons' mesh has 90 wavevectors, and a listed mode's share of the heat is that of all its equivalent wavevectors together. The modes nearest Γ also stand for the longer waves that the mesh misses, so their shares, and those of the lowest frequencies, depend on the mesh.", "Tunnelling between branches is in the conductivity, and is left out of the shares of the heat and of the medians.", "Wavevectors q are in the reciprocal axes of the conventional cell.", "The values leave out spin–orbit coupling.", "The remaining notes are on the crystal's structure and ground state.", "The gap in r²SCAN is typically 20 to 30% too narrow, by our tests."], "values": {"conductivity_W_per_m_K": 5.6, "conductivity_by_axis_W_per_m_K": {"a": 4.8, "b": 4.8, "c": 7.2}, "isotopically_pure_conductivity_W_per_m_K": 5.6, "conductivity_in_100_nm_grains_W_per_m_K": 3.8, "conductivity_by_axis_within_one_100_nm_grain_W_per_m_K": {"a": 3.0, "b": 3.0, "c": 5.5}, "frequency_below_which_heat_is_carried_in_100_nm_grains_cm-1": {"50%": 90, "90%": 229}, "percent_of_heat_by_the_lowest_three_branches_in_100_nm_grains": 36, "lattice_thermal_diffusivity_mm2_per_s": 2.2, "isochoric_heat_capacity_MJ_per_m3_K": 2.55, "heat_carriers": {"median_free_path_nm": 38, "median_speed_km_per_s": 3.1, "median_lifetime_ps": 14, "percent_of_heat_capacity_that_carries_half_the_heat": 0.6}, "frequency_below_which_heat_is_carried_cm-1": {"50%": 59, "90%": 209}, "percent_of_heat_by_frequency_cm-1": {"0 to 50": 42, "50 to 100": 26, "100 to 150": 14, "150 to 200": 7, "200 to 250": 5, "250 to 300": 2, "over 300": 3}, "percent_of_heat_by_branch": {"1": 30, "2": 16, "3": 2, "4": 11, "5": 1, "6": 0, "7 to 114": 39}, "modes_that_carry_the_most_heat": [{"branch": 4, "at": "q = (1/3, 0, 0)", "equivalent_wavevectors": 4, "frequency_cm-1": 59, "speed_km_per_s": 5.3, "lifetime_ps": 20, "percent_of_heat": 9.8}, {"branch": 1, "at": "q = (1/3, 0, 0)", "equivalent_wavevectors": 4, "frequency_cm-1": 33, "speed_km_per_s": 4.3, "lifetime_ps": 28, "percent_of_heat": 9.0}, {"branch": 1, "at": "q = (1/3, 0, 1/5)", "equivalent_wavevectors": 8, "frequency_cm-1": 39, "speed_km_per_s": 3.4, "lifetime_ps": 26, "percent_of_heat": 7.7}, {"branch": 1, "at": "q = (1/3, 1/3, 0)", "equivalent_wavevectors": 4, "frequency_cm-1": 37, "speed_km_per_s": 3.8, "lifetime_ps": 23, "percent_of_heat": 4.4}, {"branch": 1, "at": "q = (0, 0, 1/5)", "equivalent_wavevectors": 2, "frequency_cm-1": 26, "speed_km_per_s": 3.3, "lifetime_ps": 76, "percent_of_heat": 4.0}, {"branch": 2, "at": "q = (0, 0, 1/5)", "equivalent_wavevectors": 2, "frequency_cm-1": 26, "speed_km_per_s": 3.3, "lifetime_ps": 76, "percent_of_heat": 4.0}, {"branch": 2, "at": "q = (1/3, 0, 0)", "equivalent_wavevectors": 4, "frequency_cm-1": 37, "speed_km_per_s": 2.7, "lifetime_ps": 28, "percent_of_heat": 3.6}, {"branch": 2, "at": "q = (1/3, 0, 1/5)", "equivalent_wavevectors": 8, "frequency_cm-1": 46, "speed_km_per_s": 2.8, "lifetime_ps": 16, "percent_of_heat": 3.3}], "heat_capacity_weighted_anharmonic_linewidth_percent_of_frequency": 1.6, "cubic_forces_at_classical_thermal_displacements_percent_of_harmonic": 13, "four_phonon_percent_of_heat_carrying_phonons_scattering": 7, "tunnelling_percent_of_conductivity": 10}, "structure": {"cell": {"a": 10.071, "c": 9.047}, "sites": [["Ba", "4e", 0, 0, 0.2174], ["Ga", "16i", 0.1496, 0.3361, 0.1656], ["Sb", "8h", 0.166, 0.6511, 0], ["O", "8h", 0.1516, 0.197, 0], ["O", "8h", 0.1592, 0.4576, 0], ["O", "16i", 0.0411, 0.6695, 0.168], ["O", "16i", 0.1533, 0.2012, 0.3351]], "relaxed_in": "r²SCAN", "starting_structure": "a guess, made by putting other elements into another crystal's structure, and relaxing or resizing it with learned potentials"}, "ground_state": {"method": "r²SCAN", "program": "dft", "energy_above_hull_meV_per_atom": 0, "magnetic_order": "none"}, "notes_on_the_results": {"notes": ["The conductivity would be 8% higher without four-phonon scattering, and unchanged in the relaxation-time approximation.", "Our own correction for the longest sound waves, which phono3py's mesh samples poorly, gives 18% of the conductivity.", "The grains' walls are taken to scatter every phonon. The conductivity in grains includes 0.55 W/(m K) of tunnelling, which was calculated again with the walls' scattering added to the modes' widths. The values by axis within one grain include tunnelling.", "Tunnelling isn't calculated again for the mean values without four-phonon scattering and with one isotope of each element, but is held at 0.55 W/(m K).", "By the fitted force constants, the lowest optical mode at Γ is 57 cm⁻¹, moving the atoms mostly along c, with 83% of its kinetic energy on Ba; and the lowest mode of the waves that double the cell, at q = (1/2, 1/2, 0), is 52 cm⁻¹, moving the atoms mostly along c, with 98% of its kinetic energy on Ba. A mode can be low because its atoms are heavy, so these shares needn't show which atom is held most loosely.", "A separate calculation of its harmonic spectrum, by frozen waves, found no imaginary mode at its own wavevectors."]}, "run_times": {"this_property": ["Drawing of randomly displaced supercells: 3 s on 4 vCPUs (Intel Xeon).", "r²SCAN single point, 42 runs: from 9 s (114 atoms, 2 k-points) to 86 s (190 atoms, 4 k-points) on 16 vCPUs, summing to 17 min.", "r²SCAN DFPT permittivity and Born charges with their ground state (38 atoms, 3×3×3 k-mesh, further k-points of its own for the field's response): 31 s on 16 vCPUs (AMD EPYC).", "phono3py and FourPhonon, phonon Boltzmann transport with three-phonon scattering and randomly sampled four-phonon processes, after a fit of force constants to given forces (38 atoms, 90 three-phonon q-points): 5.0 min on 16 vCPUs (AMD EPYC).", "Together these used 6.0 vCPU-hours."]}}